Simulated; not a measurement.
{"formula": "PdAuGe2", "space_group": "P-3m1", "property": "orbital make-up of the electronic states", "method": {"name": "r²SCAN, with Löwdin's projections of the states", "program": "our DFT code", "known_error": "In our tests on 61 crystals, our DFT code and VASP agreed within 0.05 eV on a centre and 1 point on a share nine times in ten, but another choice of orbitals often changes a share by 10 to 60% of itself, and typically moves a centre by 0.1 eV, or by 0.3 for an early metal's d and 0.7 for a metal's p."}, "notes": ["Our DFT code projects the states on free atoms' orbitals, made orthogonal by Löwdin's method, and our own script averages over energy, so counts and shares are approximate.", "A shell's centre is the mean energy of the middle 80% of its filled states, over all its element's atoms, and its marks are the means around their 10% and 90% points. Its count includes its share of the bonds, so a formally empty shell has one too.", "Energies are from the Fermi level, and states are counted down to −12 eV, or −17 for Ge 4s and Ge 4p. A shell may have gaps between its marks, so its centre is a mean and needn't be a level. Weight in a distant band can pull a mark far out, and the centre too.", "Densities of states are of both spins, and are converged to about 5%, except beside narrow peaks and in dips. Those at the Fermi level are averaged over about 0.1 eV, so beside a steep edge they take in its tail.", "The rest of the states lies in shells that aren't named, such as most elements' outer s, or in no orbital, as between the atoms. Most metals' empty p shells aren't projected on, so their neighbours' counts and shares take in part of that weight.", "These states are calculated without spin–orbit coupling, which would split Au 5d."], "structure": {"cell": {"a": 3.85, "c": 5.62}, "sites": [["Pd", "1a", 0, 0, 0], ["Au", "1b", 0, 0, 0.5], ["Ge", "2d", "1/3", "2/3", 0.2348]], "relaxed_in": "r²SCAN", "starting_structure": "a guess, made by putting other elements into another crystal's structure, and relaxing or resizing it with learned potentials"}, "values": {"filled_shells": {"Pd 4d": {"electrons_per_atom": 9.2, "centre_eV": -3.77, "lower_mark_eV": -6.0, "upper_mark_eV": -2.0}, "Au 5d": {"electrons_per_atom": 9.5, "centre_eV": -5.35, "lower_mark_eV": -6.7, "upper_mark_eV": -3.6}, "Ge 4s": {"electrons_per_atom": 1.6, "centre_eV": -8.59, "lower_mark_eV": -10.7, "upper_mark_eV": -2.1}, "Ge 4p": {"electrons_per_atom": 2.7, "centre_eV": -3.64, "lower_mark_eV": -7.0, "upper_mark_eV": -0.6}}, "states_at_the_fermi_level_per_eV_per_atom": 0.29, "mean_states_per_eV_per_atom_in_ranges_from_the_fermi_level": {"−1.5 to 0 eV": 0.45, "−0.3 to 0 eV": 0.31, "0 to 0.3 eV": 0.29, "0 to 1.5 eV": 0.36}, "shares_at_the_fermi_level_percent": {"Ge 4p": 59, "Pd 4d": 14, "Ge 4s": 12, "Au 5d": 8, "the rest": 7}, "states_at_the_fermi_level_per_eV_per_atom_of_its_element": {"Pd 4d": 0.17, "Au 5d": 0.09, "Ge 4s": 0.069, "Ge 4p": 0.34}}, "ground_state": {"method": "r²SCAN", "program": "our DFT code", "energy_above_hull_meV_per_atom": 93, "magnetic_order": "none"}, "notes_on_the_results": {"notes": ["Within 1.5 eV of the Fermi level the density of states, per eV and atom and averaged over about 0.1 eV, is highest (0.70) at −0.75 eV. It stays above half of that from −1.48 to −0.28 eV. Within 1.5 eV of the Fermi level it is lowest (0.28) at +0.05 eV."]}, "run_times": {"this_property": ["Our DFT code, r²SCAN single point with density of states (4 atoms, 847 k-points, 4,800-point k-mesh for the density of states): 21 s on 4 vCPUs (AMD EPYC)."]}}